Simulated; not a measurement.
{"material": "Pnma MoO₃(100) on Fm-3m ZrO₂(110)", "family": "junctions of semiconductors and insulators", "design": {"substrate": "ZrO2 Fm-3m", "film": "MoO3", "fit": 1}, "method": "One abrupt interface between two stoichiometric slabs in vacuum, at 0 K, with the film strained to the substrate. Indices are on the axes of each space group's standard setting. Each crystal was relaxed beforehand in r²SCAN+rVV10 in VASP. The learned potential PET-MAD ranked its faces and endings, and with D3 chose the arrangement, and but for magnetic metals and some other magnets set the film's thinning and inner displacements and each slab's far face, which DFT holds as they are. r²SCAN+rVV10 in our DFT code (PAW, 480 eV, dipole correction) relaxed up to 6 Å on each side of the interface, and the same atoms of each slab alone, for up to three pairs of endings. The values are those of the pair with the highest work of separation less the cost of its two cuts, which is the potential's less what the bare slabs gain in DFT. Band edges are those of the unstrained bulk crystals in HSE06, plus any spin–orbit shift from r²SCAN in VASP, lined up by the atoms' potentials in each slab's middle, and followed to the interface along any field there.", "check_against_measurements": {"summary": "The valence offsets were compared with published measurements on 103 pairs, whatever face was measured, and the conduction offsets on 40, many of them derived from measured gaps. They were 0.91 and 0.93 eV off (root mean square). Half of the valence offsets were within 0.38 eV, but 19 missed by over 1 eV, and the worst by 3.9 eV. Sorted afterwards, those with a face that is said to be made neutral by a partly filled plane, or with a warning of a field, did no better than predicting no change, and those with a gap of over 6 eV were about 1.2 eV off. The work and the dipole are unchecked. About a fifth of the library was added after this comparison: most of its magnets, ordered alloys and semimetals, every crystal of over 24 atoms, and those with Pr, Nd or a noble gas.", "properties": {"valence offset": {"bar": "missed, with a mean error in a change of 0.92 eV, against a bar of 0.35 and 1.76 for predicting no change", "least_change_taken_as_resolved": "0.95 eV"}, "conduction offset": {"bar": "missed, with a mean error in a change of 0.70 eV, against a bar of 0.35 and 1.42 for predicting no change", "least_change_taken_as_resolved": "0.95 eV"}}}, "known_limit": "Our DFT code often warns that a k-mesh, which is shifted off Γ, lacks the crystal's symmetry. For 107 bulk crystals with that warning, the HSE06 gaps were within 0.1 eV of VASP's. Its effect on the slabs is untested.", "warnings": ["Nothing tests how far the two crystals would react in time, or whether this interface could be grown. Other faces, endings or oxygen contents can give very different values."], "caution": "Some of these results are doubtful; see the notes after them.", "substrate": {"formula": "ZrO2", "space_group": "Fm-3m", "lattice_lengths_A": [5.081, 5.081, 5.081], "face": "(110)", "cells_in_the_ending": 1, "outer_planes_before_relaxing": "ZrO₂, ZrO₂ at 1.8 Å", "on_the_relaxed_bare_face": "each element's outermost atom lies at a depth of 0.0 Å for O and 0.3 Å for Zr", "hse06_gap_eV": 5.0, "r2scan_rvv10_gap_without_spin_orbit_coupling_eV": 3.89, "spin_orbit_coupling_included": true, "bare_ionisation_energy_eV": 6.52, "bare_electron_affinity_eV": 1.53}, "film": {"formula": "MoO3", "space_group": "Pnma", "lattice_lengths_A": [13.616, 3.687, 3.901], "face": "(100)", "cells_in_the_ending": 1, "outer_planes_before_relaxing": "O, MoO at 1.8 Å, O at 2.2 Å", "on_the_relaxed_bare_face": "each element's outermost atom lies at a depth of 0.0 Å for O and 1.7 Å for Mo", "note": "The lattice lengths are the unstrained crystal's, and the bare levels the strained film's.", "hse06_gap_eV": 3.2, "r2scan_rvv10_gap_without_spin_orbit_coupling_eV": 2.25, "spin_orbit_coupling_included": true, "bare_ionisation_energy_eV": 9.57, "bare_electron_affinity_eV": 6.37}, "fit": "4 cells of MoO₃(100) on 3 of ZrO₂(110), with [010] along [1-10], in 54.8 Å² and 195 atoms; the film is strained by −2.3% and −2.6% in the plane and +3.3% along its normal", "values": {"valence_offset_eV": -1.93, "conduction_offset_eV": -3.72, "work_of_separation_J_per_m2": 0.7, "shortest_distance_across_A": 2.25, "interface_dipole_eV": 1.12, "alignment": "staggered (type II), with the lower conduction edge in MoO₃ and the higher valence edge in ZrO₂"}, "standard_errors": {}, "definitions": {"valence_offset_eV": "The film's valence edge less the substrate's.", "conduction_offset_eV": "The film's conduction edge less the substrate's.", "work_of_separation_J_per_m2": "The energy to part the interface into two relaxed slabs, with the film still strained.", "shortest_distance_across_A": "The shortest distance between an atom of the substrate and one of the film.", "interface_dipole_eV": "How far joining raises the film's levels against the substrate's, from where a common vacuum level puts them."}, "search": ["the learned potential PET-MAD, with D3's dispersion, relaxed 32 placings, and has a work of separation of 0.92 J/m² for this one", "ZrO₂ ends, before relaxing and in one cell of its face, in ZrO₂, ZrO₂ at 1.8 Å", "MoO₃ ends, before relaxing and in one cell of its face, in O, MoO at 1.8 Å, O at 2.2 Å"], "other_endings": [], "bonding": "shortest distance across 2.25 Å (O–Zr, the film's atom first); contacts within 1.17 times their covalent radii and 0.7 Å of both atoms' shortest: O–Zr 5.5 per nm² at 2.25–2.42 Å", "structure": {"cell_A": [[3.593, 0.0, 0.0], [0.0, 15.242, 0.0], [0.0, 0.0, 53.76]], "symbols": "Zr O O Zr O O Zr O O Zr O O Zr O O Zr O O Zr O O Zr O O Zr O O Zr O O Zr O O Zr O O Zr O O Zr O O Zr O O Zr O O Zr O O Zr O O Zr O O Zr O O Zr O O Zr O O Zr O O Zr O O Zr O O Zr O O Zr O O Zr O O Zr O O Zr O O Zr O O Zr O O Zr O O O Mo O O O O Mo O O Mo O O O O Mo O O Mo O O O O Mo O O Mo O O O O Mo O O Mo O O O O Mo O O Mo O O O O Mo O O Mo O O O O Mo O O Mo O O O O Mo O O Mo O O O O Mo O O Mo O O O O Mo O O Mo O O O O Mo O O Mo O O O O Mo O", "substrate_atoms": 99, "positions_from_the_learned_potential_A": [[0.0, 15.24, 6.78], [1.8, 1.23, 6.51], [1.8, 3.86, 6.51], [1.8, 2.54, 8.17], [0.0, 3.8, 8.35], [0.0, 1.27, 8.35], [3.59, 0.0, 10.22], [1.8, 1.27, 10.14], [1.8, 3.82, 10.14], [1.8, 2.54, 11.93], [0.0, 3.81, 11.93], [0.0, 1.27, 11.93], [0.0, 0.0, 13.73], [1.8, 1.27, 13.73], [1.8, 3.81, 13.73], [1.8, 2.54, 15.52], [0.0, 3.81, 15.52], [0.0, 1.27, 15.52], [0.0, 0.0, 17.32], [1.8, 1.27, 17.32], [1.8, 3.81, 17.32], [1.8, 2.54, 19.12], [0.0, 3.81, 19.12], [0.0, 1.27, 19.12], [3.59, 15.21, 20.86], [1.8, 1.02, 20.85], [1.8, 3.56, 20.93], [1.8, 2.63, 22.91], [3.59, 4.0, 22.71], [3.59, 1.46, 22.7], [0.0, 0.11, 24.33], [1.8, 1.25, 24.53], [1.79, 3.87, 24.49], [0.0, 5.08, 6.78], [1.8, 6.31, 6.51], [1.8, 8.94, 6.51], [1.8, 7.62, 8.17], [0.0, 8.88, 8.35], [0.0, 6.35, 8.35], [3.59, 5.08, 10.22], [1.8, 6.35, 10.14], [1.8, 8.9, 10.14], [1.8, 7.62, 11.93], [0.0, 8.89, 11.93], [0.0, 6.35, 11.93], [0.0, 5.08, 13.73], [1.8, 6.35, 13.73], [1.8, 8.89, 13.73], [1.8, 7.62, 15.52], [0.0, 8.89, 15.52], [0.0, 6.35, 15.52], [0.0, 5.08, 17.32], [1.8, 6.35, 17.32], [1.8, 8.89, 17.32], [1.8, 7.62, 19.12], [0.0, 8.89, 19.12], [0.0, 6.35, 19.12], [3.59, 5.06, 20.87], [1.8, 6.09, 20.84], [1.8, 8.63, 20.96], [1.8, 7.73, 23.01], [3.59, 9.08, 22.75], [3.59, 6.55, 22.76], [0.0, 5.17, 24.37], [1.8, 6.31, 24.59], [1.79, 8.99, 24.59], [0.0, 10.16, 6.78], [1.8, 11.39, 6.51], [1.8, 14.02, 6.51], [1.8, 12.7, 8.17], [0.0, 13.96, 8.35], [0.0, 11.43, 8.35], [3.59, 10.16, 10.22], [1.8, 11.43, 10.14], [1.8, 13.98, 10.14], [1.8, 12.7, 11.93], [0.0, 13.97, 11.93], [0.0, 11.43, 11.93], [0.0, 10.16, 13.73], [1.8, 11.43, 13.73], [1.8, 13.97, 13.73], [1.8, 12.7, 15.52], [0.0, 13.97, 15.52], [0.0, 11.43, 15.52], [0.0, 10.16, 17.32], [1.8, 11.43, 17.32], [1.8, 13.97, 17.32], [1.8, 12.7, 19.12], [0.0, 13.97, 19.12], [0.0, 11.43, 19.12], [3.59, 10.12, 20.88], [1.8, 11.17, 20.85], [1.8, 13.73, 20.92], [1.8, 12.8, 22.9], [3.59, 14.15, 22.69], [3.59, 11.62, 22.71], [3.59, 10.33, 24.37], [1.79, 11.42, 24.49], [1.8, 14.03, 24.51], [1.77, 11.24, 47.25], [1.77, 11.12, 45.59], [1.77, 9.38, 45.32], [3.57, 11.38, 44.99], [1.77, 7.51, 43.1], [3.57, 9.52, 42.79], [3.57, 7.79, 42.52], [3.57, 7.68, 40.85], [1.79, 9.59, 40.19], [1.78, 9.7, 38.52], [1.78, 7.62, 38.25], [3.58, 9.43, 37.93], [1.78, 9.48, 36.07], [3.58, 11.29, 35.76], [3.58, 9.2, 35.48], [3.58, 9.31, 33.81], [1.8, 11.21, 33.17], [1.79, 11.11, 31.51], [1.79, 9.37, 31.22], [3.59, 11.38, 30.89], [1.79, 7.49, 29.08], [3.59, 9.5, 28.75], [3.59, 7.77, 28.52], [3.59, 7.58, 26.85], [1.77, 7.43, 47.25], [1.77, 7.31, 45.59], [1.77, 5.57, 45.32], [3.57, 7.57, 44.99], [1.77, 3.7, 43.1], [3.57, 5.71, 42.79], [3.57, 3.98, 42.52], [3.57, 3.87, 40.85], [1.79, 5.78, 40.19], [1.78, 5.89, 38.52], [1.78, 3.81, 38.25], [3.58, 5.62, 37.93], [1.78, 5.67, 36.07], [3.58, 7.48, 35.76], [3.58, 5.39, 35.48], [3.58, 5.5, 33.81], [1.8, 7.4, 33.17], [1.79, 7.29, 31.51], [1.79, 5.54, 31.22], [3.59, 7.56, 30.91], [1.79, 3.68, 28.83], [0.0, 5.69, 28.85], [3.59, 4.05, 28.33], [3.59, 4.26, 26.64], [1.77, 3.62, 47.25], [1.77, 3.5, 45.59], [1.77, 1.76, 45.32], [3.57, 3.76, 44.99], [1.77, 15.13, 43.1], [3.57, 1.9, 42.79], [3.57, 0.17, 42.52], [3.57, 0.06, 40.85], [1.79, 1.97, 40.19], [1.78, 2.08, 38.52], [1.78, 15.24, 38.25], [3.58, 1.81, 37.93], [1.78, 1.86, 36.07], [3.58, 3.67, 35.76], [3.58, 1.58, 35.48], [3.58, 1.69, 33.81], [1.8, 3.59, 33.17], [1.79, 3.48, 31.51], [1.79, 1.74, 31.2], [3.59, 3.7, 30.88], [1.79, 15.12, 28.86], [3.59, 1.9, 28.44], [3.59, 0.16, 28.3], [3.59, 0.01, 26.61], [1.77, 15.05, 47.25], [1.77, 14.93, 45.59], [1.77, 13.19, 45.32], [3.57, 15.19, 44.99], [1.77, 11.32, 43.1], [3.57, 13.33, 42.79], [3.57, 11.6, 42.52], [3.57, 11.49, 40.85], [1.79, 13.4, 40.19], [1.78, 13.51, 38.52], [1.78, 11.43, 38.25], [3.58, 13.24, 37.93], [1.78, 13.29, 36.07], [3.58, 15.1, 35.76], [3.58, 13.01, 35.48], [3.58, 13.12, 33.81], [1.8, 15.02, 33.17], [1.79, 14.93, 31.51], [1.79, 13.19, 31.2], [3.59, 15.16, 30.85], [1.79, 11.33, 28.91], [3.59, 13.27, 28.38], [3.59, 11.52, 28.31], [3.59, 11.14, 26.65]], "relaxed_positions_A": [[0.0, 15.24, 6.78], [1.8, 1.23, 6.51], [1.8, 3.86, 6.51], [1.8, 2.54, 8.17], [0.0, 3.8, 8.35], [0.0, 1.27, 8.35], [3.59, 0.0, 10.22], [1.8, 1.27, 10.14], [1.8, 3.82, 10.14], [1.8, 2.54, 11.93], [0.0, 3.81, 11.93], [0.0, 1.27, 11.93], [0.0, 0.0, 13.73], [1.8, 1.27, 13.73], [1.8, 3.81, 13.73], [1.8, 2.54, 15.52], [0.0, 3.81, 15.52], [0.0, 1.27, 15.52], [0.0, 0.0, 17.32], [1.8, 1.27, 17.32], [1.8, 3.81, 17.32], [1.8, 2.54, 19.12], [0.0, 3.81, 19.12], [0.0, 1.27, 19.12], [3.59, 15.22, 20.85], [1.8, 1.05, 20.89], [1.8, 3.59, 20.93], [1.8, 2.61, 22.84], [3.59, 3.98, 22.71], [3.59, 1.44, 22.7], [-0.0, 0.1, 24.32], [1.8, 1.25, 24.54], [1.8, 3.84, 24.49], [0.0, 5.08, 6.78], [1.8, 6.31, 6.51], [1.8, 8.94, 6.51], [1.8, 7.62, 8.17], [0.0, 8.88, 8.35], [0.0, 6.35, 8.35], [3.59, 5.08, 10.22], [1.8, 6.35, 10.14], [1.8, 8.9, 10.14], [1.8, 7.62, 11.93], [0.0, 8.89, 11.93], [0.0, 6.35, 11.93], [0.0, 5.08, 13.73], [1.8, 6.35, 13.73], [1.8, 8.89, 13.73], [1.8, 7.62, 15.52], [0.0, 8.89, 15.52], [0.0, 6.35, 15.52], [0.0, 5.08, 17.32], [1.8, 6.35, 17.32], [1.8, 8.89, 17.32], [1.8, 7.62, 19.12], [0.0, 8.89, 19.12], [0.0, 6.35, 19.12], [3.59, 5.06, 20.86], [1.8, 6.12, 20.89], [1.8, 8.65, 20.97], [1.8, 7.72, 22.97], [3.59, 9.06, 22.76], [3.59, 6.53, 22.78], [-0.0, 5.14, 24.37], [1.8, 6.29, 24.61], [1.8, 8.99, 24.61], [0.0, 10.16, 6.78], [1.8, 11.39, 6.51], [1.8, 14.02, 6.51], [1.8, 12.7, 8.17], [0.0, 13.96, 8.35], [0.0, 11.43, 8.35], [3.59, 10.16, 10.22], [1.8, 11.43, 10.14], [1.8, 13.98, 10.14], [1.8, 12.7, 11.93], [0.0, 13.97, 11.93], [0.0, 11.43, 11.93], [0.0, 10.16, 13.73], [1.8, 11.43, 13.73], [1.8, 13.97, 13.73], [1.8, 12.7, 15.52], [0.0, 13.97, 15.52], [0.0, 11.43, 15.52], [0.0, 10.16, 17.32], [1.8, 11.43, 17.32], [1.8, 13.97, 17.32], [1.8, 12.7, 19.12], [0.0, 13.97, 19.12], [0.0, 11.43, 19.12], [3.59, 10.12, 20.88], [1.8, 11.2, 20.89], [1.8, 13.76, 20.92], [1.8, 12.79, 22.84], [3.59, 14.13, 22.7], [3.59, 11.61, 22.71], [3.59, 10.32, 24.37], [1.8, 11.43, 24.49], [1.8, 14.04, 24.51], [1.77, 11.28, 47.06], [1.77, 11.16, 45.4], [1.77, 9.42, 45.14], [3.57, 11.42, 44.8], [1.77, 7.55, 42.92], [3.57, 9.56, 42.61], [3.57, 7.83, 42.34], [3.57, 7.72, 40.67], [1.79, 9.63, 40.01], [1.78, 9.74, 38.33], [1.78, 7.66, 38.07], [3.58, 9.47, 37.75], [1.78, 9.52, 35.89], [3.58, 11.33, 35.57], [3.58, 9.24, 35.3], [3.58, 9.35, 33.63], [1.8, 11.25, 32.98], [1.8, 11.13, 31.32], [1.8, 9.4, 31.06], [3.59, 11.4, 30.71], [1.8, 7.55, 28.93], [3.59, 9.5, 28.55], [3.59, 7.71, 28.31], [3.59, 7.58, 26.65], [1.77, 7.47, 47.06], [1.77, 7.35, 45.4], [1.77, 5.61, 45.14], [3.57, 7.61, 44.8], [1.77, 3.74, 42.92], [3.57, 5.75, 42.61], [3.57, 4.02, 42.34], [3.57, 3.91, 40.67], [1.79, 5.82, 40.01], [1.78, 5.93, 38.33], [1.78, 3.84, 38.07], [3.58, 5.66, 37.75], [1.78, 5.71, 35.89], [3.58, 7.52, 35.57], [3.58, 5.43, 35.3], [3.58, 5.54, 33.63], [1.8, 7.44, 32.98], [1.8, 7.3, 31.32], [1.8, 5.57, 31.05], [3.59, 7.59, 30.76], [1.8, 3.73, 28.84], [-0.0, 5.7, 28.65], [3.59, 3.95, 28.26], [3.59, 4.12, 26.57], [1.77, 3.66, 47.06], [1.77, 3.54, 45.4], [1.77, 1.8, 45.14], [3.57, 3.8, 44.8], [1.77, 15.17, 42.92], [3.57, 1.94, 42.61], [3.57, 0.21, 42.34], [3.57, 0.1, 40.67], [1.79, 2.01, 40.01], [1.78, 2.12, 38.33], [1.78, 15.28, 38.07], [3.58, 1.85, 37.75], [1.78, 1.9, 35.89], [3.58, 3.7, 35.57], [3.58, 1.62, 35.3], [3.58, 1.72, 33.63], [1.8, 3.62, 32.98], [1.8, 3.5, 31.32], [1.8, 1.76, 31.05], [3.59, 3.75, 30.72], [1.8, 15.19, 28.87], [3.59, 1.91, 28.39], [3.59, 0.1, 28.27], [3.59, -0.01, 26.57], [1.77, 15.09, 47.06], [1.77, 14.97, 45.4], [1.77, 13.23, 45.14], [3.57, 15.23, 44.8], [1.77, 11.36, 42.92], [3.57, 13.37, 42.61], [3.57, 11.64, 42.34], [3.57, 11.53, 40.67], [1.79, 13.44, 40.01], [1.78, 13.55, 38.33], [1.78, 11.47, 38.07], [3.58, 13.28, 37.75], [1.78, 13.33, 35.89], [3.58, 15.14, 35.57], [3.58, 13.05, 35.3], [3.58, 13.16, 33.63], [1.8, 15.06, 32.98], [1.8, 14.94, 31.32], [1.8, 13.21, 31.05], [3.59, 15.2, 30.69], [1.79, 11.37, 28.87], [3.59, 13.3, 28.4], [3.59, 11.5, 28.26], [3.59, 11.25, 26.58]], "largest_force_eV_per_A": 0.03}, "notes_on_the_results": {"warnings": ["The slab of ZrO₂ carries a field, by which its levels are put 0.30 eV higher at the interface than in its middle. The values are less sure for that.", "The joined cell has next to no gap in r²SCAN, so the offsets depend on how the states there are filled."]}, "run_times": ["structure search with the learned potential PET-MAD and D3 (195 atoms): 470 s on 16 vCPUs (AMD EPYC).", "r²SCAN+rVV10 potentials and edges of a bulk crystal in our DFT code, 2 runs (3 to 16 atoms): 3 to 6 s each on 16 vCPUs (AMD EPYC).", "HSE06 band edges of a bulk crystal in our DFT code, 2 runs (3 to 16 atoms): 7 to 13 s each on 16 vCPUs (Intel Xeon).", "r²SCAN+rVV10 relaxation of a slab in our DFT code, 3 runs (96 to 195 atoms): 100 to 1,943 s each on 16 vCPUs (AMD EPYC).", "r²SCAN+rVV10 single point of a slab in our DFT code, 3 runs (96 to 195 atoms): 55 to 296 s each on 16 vCPUs (AMD EPYC, Intel Xeon)."]}